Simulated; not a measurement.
{"series": "N₂ molecules in amorphous Ga–Zn oxide (Ga:Zn = 1:5)", "what_changes": "the site", "about": "These values are gathered from the members' own records, and the series may have further members that aren't given here. A pair of members is compared in the methods that have both. The methods disagree on it if two put it in opposite orders, each by more than any stated margin, and it's otherwise too close to tell if one is within that margin. Signs are counted likewise. A percentage is null where the mean size is within the margin. Agreement between methods doesn't show that they're right.", "quantities": [{"quantity": "the barrier of the lowest hop found at charge 0 (N₂ moves to another place), in eV", "methods_and_checks": ["Plane-wave PAW DFT in our DFT code, in periodic amorphous cells of about 72 metal atoms that a learned potential quenched and r²SCAN relaxed. r²SCAN found the structures, and the hybrids are single points there. DD-PBE0 has 1/ε∞ of exact exchange, and HISS is a double range-separated hybrid. Each site is an O that was chosen beside its cell's widest void. \"HSE06, relaxed\" is no single point, but has each structure converged again in HSE06. At each charge DFT relaxed starting structures about the site. Where a first round of those gave a form of the wanted sort, with an even number of electrons, a learned potential proposed more. The lowest form of that sort was taken, which needn't be the lowest in the cell. Where hops were searched, it then settled, step by step, into any lower minimum that it reaches with its charge kept, either over less than 0.2 eV or, if that minimum is no hop away, by a way no higher than its lowest hop. The film wasn't annealed about it. Only whole, neutral N₂ was searched. The first starts lay within about 3.5 Å of the chosen O, and were followed wherever they relaxed to. No dispersion correction was added, which would lower a molecule's energy in the film. Its turning and rattling are treated as harmonic vibrations, which is crude in a wide void. A hop moves the defect by over 1.5 Å, or changes which anions are bonded to each other. It keeps its charge all the way, and in r²SCAN has a barrier back of at least 0.15 eV. Ways on which the charge leaves for a band weren't aimed at, and don't count. A hop may only cross the void that it's in, and leaving that can take several times as much, so the lowest doesn't show how mobile it is. It starts beside its cell's widest void, so the barriers to leaving that are probably higher than those between narrower places. A hop's barrier is r²SCAN's highest saddle over the start, with no zero-point energy or correction for images. Where it has several, those within 0.1 eV of that one were tested too, and some lower ones, as where its prefactor is large. Its rate adds the waiting time over any of them that lengthens the wait by a quarter or more in some method. An untested one may still be the slowest. A rate is along that one way, and counts no time in any minimum but the start. A hop's end may fall further. A single hop may be undone, so these aren't the activation energies of diffusion. A hop is a site's lowest of its sort in r²SCAN, even where the defect would sooner ionise. A site has no value where none of that sort was converged, and may have none where its search suggests a lower one, so those that have one needn't be typical. Nor has it one in a method in which the hop is shallow, with a filled level at its start or a counted saddle over the conduction edge or within 0.3 eV of it. Of a site's hops that end with the same sort of bonds among anions, only the lowest counts, and none does where a lower way was left unjoined. At 14 sites of seven such defects in two compositions, r²SCAN's search was repeated with about twice the starts and paths. Two, of F and Cl in an O's place, found lower starts and hadn't ended. Of the others' 14 lowest barriers, eight stayed within 0.05 eV, and six fell, by 3 to 23%, so a lower hop is often missed. Converged again in cells four times as large, in r²SCAN at the lower cutoff, 13 barriers moved by 0.06 eV (root mean square; 4% of their mean), and one of them by about 20%. Another, which moves 26 atoms, didn't converge there. At the same structures, 94 r²SCAN barriers, none of them O₂'s, differed in VASP by 0.05 eV (root mean square; 4% of their mean), and the oxide ion's by 9%. Against the RPA at the same structures, 131 barriers of F, Cl, N₂ and the oxide ion differed by 8% in r²SCAN, 4% in HSE06, 5% in DD-PBE0 and 14% in HISS (root mean squares, over their mean of 1.3 eV). These defects' prefactors weren't tested, and nor was the harmonic approximation. We know of no measured barrier or rate that is surely this defect's, so these values are unchecked."], "members": [{"member": "cell 1, site 116", "r²SCAN": 1.89, "HSE06": 1.97, "DD-PBE0": 1.98, "HISS": 2.01, "HSE06, relaxed": 1.97}, {"member": "cell 2, site 92", "r²SCAN": 1.44, "HSE06": 1.44, "DD-PBE0": 1.46, "HISS": 1.63, "HSE06, relaxed": 1.44}, {"member": "cell 3, site 72", "r²SCAN": 2.39, "HSE06": 2.47, "DD-PBE0": 2.51, "HISS": 2.63, "HSE06, relaxed": 2.47}, {"member": "cell 4, site 113", "r²SCAN": 1.05, "HSE06": 1.09, "DD-PBE0": 1.1, "HISS": 1.16, "HSE06, relaxed": 1.09}, {"member": "cell 5, site 83", "r²SCAN": 0.9, "HSE06": 0.9, "DD-PBE0": 0.92, "HISS": 0.99, "HSE06, relaxed": 0.9}, {"member": "cell 6, site 84", "note": "It starts from a lower form than the first search's, into which it settled.", "r²SCAN": 1.28, "HSE06": 1.3, "DD-PBE0": 1.31, "HISS": 1.35, "HSE06, relaxed": 1.3}, {"member": "cell 7, site 133", "r²SCAN": 1.4, "HSE06": 1.48, "DD-PBE0": 1.49, "HISS": 1.59, "HSE06, relaxed": 1.48}], "agreement": {"margin": 0.05, "all methods": {"on_each_member's_sign": {"agree": 7, "disagree": 0}, "on_each_pair's_order": {"agree": 20, "disagree": 0, "too_close_to_tell": 1}}, "HSE06 against r²SCAN": {"on_each_member's_sign": {"agree": 7, "disagree": 0}, "on_each_pair's_order": {"agree": 20, "disagree": 0, "too_close_to_tell": 1}, "mean_difference": 0.0429, "mean_absolute_difference_as_percent_of_the_mean_size": 2.9, "mean_absolute_difference_in_changes_between_members_as_percent_of_their_mean_size": 7.3}, "DD-PBE0 against r²SCAN": {"on_each_member's_sign": {"agree": 7, "disagree": 0}, "on_each_pair's_order": {"agree": 20, "disagree": 0, "too_close_to_tell": 1}, "mean_difference": 0.06, "mean_absolute_difference_as_percent_of_the_mean_size": 4.1, "mean_absolute_difference_in_changes_between_members_as_percent_of_their_mean_size": 7.9}, "HISS against r²SCAN": {"on_each_member's_sign": {"agree": 7, "disagree": 0}, "on_each_pair's_order": {"agree": 20, "disagree": 0, "too_close_to_tell": 1}, "mean_difference": 0.144, "mean_absolute_difference_as_percent_of_the_mean_size": 9.8, "mean_absolute_difference_in_changes_between_members_as_percent_of_their_mean_size": 12.5}, "HSE06, relaxed against r²SCAN": {"on_each_member's_sign": {"agree": 7, "disagree": 0}, "on_each_pair's_order": {"agree": 20, "disagree": 0, "too_close_to_tell": 1}, "mean_difference": 0.0429, "mean_absolute_difference_as_percent_of_the_mean_size": 2.9, "mean_absolute_difference_in_changes_between_members_as_percent_of_their_mean_size": 7.3}}}, {"quantity": "the formation energy at charge 0, in eV", "methods_and_checks": ["Plane-wave PAW DFT in our DFT code, in periodic amorphous cells of about 72 metal atoms that a learned potential quenched and r²SCAN relaxed. r²SCAN found the structures, and the hybrids are single points there. DD-PBE0 has 1/ε∞ of exact exchange, and HISS is a double range-separated hybrid. Each site is an O that was chosen beside its cell's widest void. \"HSE06, relaxed\" is no single point, but has each structure converged again in HSE06. At each charge DFT relaxed starting structures about the site. Where a first round of those gave a form of the wanted sort, with an even number of electrons, a learned potential proposed more. The lowest form of that sort was taken, which needn't be the lowest in the cell. Where hops were searched, it then settled, step by step, into any lower minimum that it reaches with its charge kept, either over less than 0.2 eV or, if that minimum is no hop away, by a way no higher than its lowest hop. The film wasn't annealed about it. Only whole, neutral N₂ was searched. The first starts lay within about 3.5 Å of the chosen O, and were followed wherever they relaxed to. No dispersion correction was added, which would lower a molecule's energy in the film. Its turning and rattling are treated as harmonic vibrations, which is crude in a wide void. A formation energy counts from the free molecule at rest. A site that has no such form, as one that traps nothing, has no value. At 30 sites of ten such defects in three compositions, r²SCAN's search was repeated with up to twice the starts and other random shakes. Of their 55 forms, 51 kept their energy within 0.05 eV. The other four differed by 0.3 to 0.5 eV (20 to 35% of r²SCAN's mean gap), two each way, so a search can miss a lower form. In cells four times as large, relaxed again in r²SCAN at the lower cutoff and with no new search, 55 formation energies moved by 0.13 eV, and 39 levels by 0.12 (root mean squares; both about 9% of that gap). Those of charged added O, of two holes and of two trapped electrons moved by up to 0.5. At the same structures, 16 r²SCAN levels differed in VASP by 0.04 eV, and 47 formation energies by 0.08 (root mean squares; 3 and 6% of that gap). No energy or level of this defect in an amorphous film was compared with a measurement, so those and their trends with composition are unchecked."], "members": [{"member": "cell 1, site 116", "r²SCAN": 0.46, "HSE06": 0.85, "DD-PBE0": 0.82, "HISS": 0.75, "HSE06, relaxed": 0.85}, {"member": "cell 2, site 92", "r²SCAN": 0.69, "HSE06": 1.12, "DD-PBE0": 1.08, "HISS": 0.99, "HSE06, relaxed": 1.11}, {"member": "cell 3, site 72", "r²SCAN": 0.22, "HSE06": 0.57, "DD-PBE0": 0.54, "HISS": 0.46, "HSE06, relaxed": 0.57}, {"member": "cell 4, site 113", "r²SCAN": 0.34, "HSE06": 0.73, "DD-PBE0": 0.69, "HISS": 0.59, "HSE06, relaxed": 0.74}, {"member": "cell 5, site 83", "r²SCAN": 0.95, "HSE06": 1.43, "DD-PBE0": 1.39, "HISS": 1.31, "HSE06, relaxed": 1.43}, {"member": "cell 6, site 84", "note": "A form of it settled lower while its hops were searched.", "r²SCAN": 1.02, "HSE06": 1.5, "DD-PBE0": 1.45, "HISS": 1.39, "HSE06, relaxed": 1.49}, {"member": "cell 7, site 133", "r²SCAN": 1.06, "HSE06": 1.46, "DD-PBE0": 1.41, "HISS": 1.28, "HSE06, relaxed": 1.46}], "agreement": {"margin": 0.05, "all methods": {"on_each_member's_sign": {"agree": 7, "disagree": 0}, "on_each_pair's_order": {"agree": 19, "disagree": 0, "too_close_to_tell": 2}}, "HSE06 against r²SCAN": {"on_each_member's_sign": {"agree": 7, "disagree": 0}, "on_each_pair's_order": {"agree": 19, "disagree": 0, "too_close_to_tell": 2}, "mean_difference": 0.417, "mean_absolute_difference_as_percent_of_the_mean_size": 61.6, "mean_absolute_difference_in_changes_between_members_as_percent_of_their_mean_size": 14.0}, "DD-PBE0 against r²SCAN": {"on_each_member's_sign": {"agree": 7, "disagree": 0}, "on_each_pair's_order": {"agree": 19, "disagree": 0, "too_close_to_tell": 2}, "mean_difference": 0.377, "mean_absolute_difference_as_percent_of_the_mean_size": 55.7, "mean_absolute_difference_in_changes_between_members_as_percent_of_their_mean_size": 12.8}, "HISS against r²SCAN": {"on_each_member's_sign": {"agree": 7, "disagree": 0}, "on_each_pair's_order": {"agree": 19, "disagree": 0, "too_close_to_tell": 2}, "mean_difference": 0.29, "mean_absolute_difference_as_percent_of_the_mean_size": 42.8, "mean_absolute_difference_in_changes_between_members_as_percent_of_their_mean_size": 16.9}, "HSE06, relaxed against r²SCAN": {"on_each_member's_sign": {"agree": 7, "disagree": 0}, "on_each_pair's_order": {"agree": 19, "disagree": 0, "too_close_to_tell": 2}, "mean_difference": 0.416, "mean_absolute_difference_as_percent_of_the_mean_size": 61.4, "mean_absolute_difference_in_changes_between_members_as_percent_of_their_mean_size": 13.0}}}]}